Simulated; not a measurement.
{"series": "The slip by 1/2[1 -1 1] on (1 1 0) in bcc W, by biaxial strain", "what_changes": "the biaxial strain", "about": "These values are gathered from the members' own records, and the series may have further members that aren't given here. A pair of members is compared in the methods that have both. The methods disagree on it if two put it in opposite orders, each by more than any stated margin, and it's otherwise too close to tell if one is within that margin. Signs are counted likewise. A percentage is null where the mean size is within the margin. Agreement between methods doesn't show that they're right.", "quantities": [{"quantity": "the highest energy on the straight path, in mJ/m²", "methods_and_checks": [{"for": ["−2% of biaxial strain", "+2% of biaxial strain"], "about": "r²SCAN relaxed a member in the DFT code, with plane waves and PAW, and any other functional is a single point on that structure, scaled to its own volume but for HSE06 and TASK. The strain lies in the fault's plane, and the crystal is free along the normal. The energy of slip hasn't been checked against measurements. The effect of strain or of carriers hasn't been checked against measurements."}, {"for": ["none"], "about": "r²SCAN relaxed a member in the DFT code, with plane waves and PAW, and any other functional is a single point on that structure, scaled to its own volume but for HSE06 and TASK. The energy of slip hasn't been checked against measurements."}], "members": [{"member": "−2% of biaxial strain", "r2SCAN": 1880.0, "PBEsol": 1751.0, "RPBE": 1647.0, "LDA": 1741.0}, {"member": "none", "r2SCAN": 1942.0, "PBEsol": 1816.0, "RPBE": 1700.0, "LDA": 1814.0}, {"member": "+2% of biaxial strain", "r2SCAN": 1957.0, "PBEsol": 1833.0, "RPBE": 1708.0, "LDA": 1836.0}], "agreement": {"margin": 5.0, "all methods": {"on_each_member's_sign": {"agree": 3, "disagree": 0}, "on_each_pair's_order": {"agree": 3, "disagree": 0}}, "PBEsol against r2SCAN": {"on_each_member's_sign": {"agree": 3, "disagree": 0}, "on_each_pair's_order": {"agree": 3, "disagree": 0}, "mean_difference": -126.0, "mean_absolute_difference_as_percent_of_the_mean_size": 6.6, "mean_absolute_difference_in_changes_between_members_as_percent_of_their_mean_size": 6.5}, "RPBE against r2SCAN": {"on_each_member's_sign": {"agree": 3, "disagree": 0}, "on_each_pair's_order": {"agree": 3, "disagree": 0}, "mean_difference": -241.0, "mean_absolute_difference_as_percent_of_the_mean_size": 12.5, "mean_absolute_difference_in_changes_between_members_as_percent_of_their_mean_size": 20.8}, "LDA against r2SCAN": {"on_each_member's_sign": {"agree": 3, "disagree": 0}, "on_each_pair's_order": {"agree": 3, "disagree": 0}, "mean_difference": -129.0, "mean_absolute_difference_as_percent_of_the_mean_size": 6.7, "mean_absolute_difference_in_changes_between_members_as_percent_of_their_mean_size": 23.4}}}]}